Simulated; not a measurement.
{"series": "Reactions of SiH(OCH3)3 in the gas: exchange at Si–CH3O", "what_changes": "the other molecule", "about": "These values are gathered from the members' own records, and the series may have further members that aren't given here. A pair of members is compared in the methods that have both. The methods disagree on it if two put it in opposite orders, each by more than any stated margin, and it's otherwise too close to tell if one is within that margin. Signs are counted likewise. A percentage is null where the mean size is within the margin. Agreement between methods doesn't show that they're right.", "quantities": [{"quantity": "the reaction's enthalpy at 298 K, in kJ/mol", "methods_and_checks": ["Single points in def2-TZVPD in PySCF, on ωB97X-D3(BJ) structures (or in a few cases ωB97X-V's) that the learned potential OrbMol-v2 proposed, with harmonic thermal terms. Each is one reaction of free molecules in the gas, which was listed by rule, and the pair may react faster in another way. Against measurements on small molecules, ωB97M-V missed three of our five marks. Its reaction enthalpies are off by 7 kJ/mol on average (8%) in 27 cases with no transition metal, which passed, and by 20 (24%) in 14 with one, which missed. Its 16 rates of abstraction are off threefold on average, which passed. Its 12 other rates are off twentyfold, and their changes between like cases by 106%, which missed. The worst are its only two of transition metals: Ti(NMe2)4 with NH3 is ten million times too slow, for no known reason, and Fe(CO)4 with H2, which changes spin, 20,000 times too fast. Its 20 activation energies are off by 7 kJ/mol (42%), which missed. In that order CCSD(T), which lacks that Ti case, is off by 6%, 16%, elevenfold, eightfold and 21%. Four more cases have no calculated rate. Nearly all the rates are of silanes and germanes, and none is of Mo, W, Ru, Rh or Ir, nor of an exchange between centres, a silylation, an addition to an oxo or a transfer of O."], "members": [{"member": "SiH(OCH3)3 + AlH3 → SiH2(OCH3)2 + AlH2(CH3O)", "note": "Its own record has doubts.", "ωB97M-V": -17.0, "PW6B95-D3(BJ)": -19.9, "PBE0-D3(BJ)": -19.2, "r²SCAN-D4": -20.0}, {"member": "SiH(OCH3)3 + BH3 → SiH2(OCH3)2 + BH2OCH3", "note": "Its own record has doubts.", "ωB97M-V": -35.5, "PW6B95-D3(BJ)": -42.0, "PBE0-D3(BJ)": -42.1, "r²SCAN-D4": -37.5}, {"member": "SiH(OCH3)3 + H2 → SiH2(OCH3)2 + CH3OH", "ωB97M-V": 112.1, "PW6B95-D3(BJ)": 110.3, "PBE0-D3(BJ)": 103.7, "r²SCAN-D4": 116.9}, {"member": "SiH(OCH3)3 + SiH4 → SiH2(OCH3)2 + SiH3OCH3", "note": "Its own record has doubts.", "ωB97M-V": 36.4, "PW6B95-D3(BJ)": 35.4, "PBE0-D3(BJ)": 35.5, "r²SCAN-D4": 37.9}], "agreement": {"margin": 4.0, "all methods": {"on_each_member's_sign": {"agree": 4, "disagree": 0}, "on_each_pair's_order": {"agree": 6, "disagree": 0}}, "PW6B95-D3(BJ) against ωB97M-V": {"on_each_member's_sign": {"agree": 4, "disagree": 0}, "on_each_pair's_order": {"agree": 6, "disagree": 0}, "mean_difference": -3.05, "mean_absolute_difference_as_percent_of_the_mean_size": 6.1, "mean_absolute_difference_in_changes_between_members_as_percent_of_their_mean_size": 3.5}, "PBE0-D3(BJ) against ωB97M-V": {"on_each_member's_sign": {"agree": 4, "disagree": 0}, "on_each_pair's_order": {"agree": 6, "disagree": 0}, "mean_difference": -4.52, "mean_absolute_difference_as_percent_of_the_mean_size": 9.0, "mean_absolute_difference_in_changes_between_members_as_percent_of_their_mean_size": 5.4}, "r²SCAN-D4 against ωB97M-V": {"on_each_member's_sign": {"agree": 4, "disagree": 0}, "on_each_pair's_order": {"agree": 6, "disagree": 0}, "mean_difference": 0.325, "mean_absolute_difference_as_percent_of_the_mean_size": 5.6, "mean_absolute_difference_in_changes_between_members_as_percent_of_their_mean_size": 5.4}}}, {"quantity": "the enthalpy of the fastest path's highest saddle over the free reactants at 298 K, in kJ/mol", "methods_and_checks": ["Single points in def2-TZVPD in PySCF, on ωB97X-D3(BJ) structures (or in a few cases ωB97X-V's) that the learned potential OrbMol-v2 proposed, with harmonic thermal terms. Each is one reaction of free molecules in the gas, which was listed by rule, and the pair may react faster in another way. Against measurements on small molecules, ωB97M-V missed three of our five marks. Its reaction enthalpies are off by 7 kJ/mol on average (8%) in 27 cases with no transition metal, which passed, and by 20 (24%) in 14 with one, which missed. Its 16 rates of abstraction are off threefold on average, which passed. Its 12 other rates are off twentyfold, and their changes between like cases by 106%, which missed. The worst are its only two of transition metals: Ti(NMe2)4 with NH3 is ten million times too slow, for no known reason, and Fe(CO)4 with H2, which changes spin, 20,000 times too fast. Its 20 activation energies are off by 7 kJ/mol (42%), which missed. In that order CCSD(T), which lacks that Ti case, is off by 6%, 16%, elevenfold, eightfold and 21%. Four more cases have no calculated rate. Nearly all the rates are of silanes and germanes, and none is of Mo, W, Ru, Rh or Ir, nor of an exchange between centres, a silylation, an addition to an oxo or a transfer of O."], "members": [{"member": "SiH(OCH3)3 + AlH3 → SiH2(OCH3)2 + AlH2(CH3O)", "note": "Its own record has doubts.", "ωB97M-V": -40.2, "PW6B95-D3(BJ)": -48.2, "PBE0-D3(BJ)": -46.8, "r²SCAN-D4": -49.0}, {"member": "SiH(OCH3)3 + BH3 → SiH2(OCH3)2 + BH2OCH3", "note": "Its own record has doubts.", "ωB97M-V": -5.6, "PW6B95-D3(BJ)": -17.8, "PBE0-D3(BJ)": -21.0, "r²SCAN-D4": -17.4}, {"member": "SiH(OCH3)3 + H2 → SiH2(OCH3)2 + CH3OH", "ωB97M-V": 216.2, "PW6B95-D3(BJ)": 213.9, "PBE0-D3(BJ)": 200.1, "r²SCAN-D4": 207.0}, {"member": "SiH(OCH3)3 + SiH4 → SiH2(OCH3)2 + SiH3OCH3", "note": "Its own record has doubts.", "ωB97M-V": 103.0, "PW6B95-D3(BJ)": 94.8, "PBE0-D3(BJ)": 94.2, "r²SCAN-D4": 95.7}], "agreement": {"margin": 4.0, "all methods": {"on_each_member's_sign": {"agree": 4, "disagree": 0}, "on_each_pair's_order": {"agree": 6, "disagree": 0}}, "PW6B95-D3(BJ) against ωB97M-V": {"on_each_member's_sign": {"agree": 4, "disagree": 0}, "on_each_pair's_order": {"agree": 6, "disagree": 0}, "mean_difference": -7.67, "mean_absolute_difference_as_percent_of_the_mean_size": 8.4, "mean_absolute_difference_in_changes_between_members_as_percent_of_their_mean_size": 3.4}, "PBE0-D3(BJ) against ωB97M-V": {"on_each_member's_sign": {"agree": 4, "disagree": 0}, "on_each_pair's_order": {"agree": 6, "disagree": 0}, "mean_difference": -11.7, "mean_absolute_difference_as_percent_of_the_mean_size": 12.8, "mean_absolute_difference_in_changes_between_members_as_percent_of_their_mean_size": 4.0}, "r²SCAN-D4 against ωB97M-V": {"on_each_member's_sign": {"agree": 4, "disagree": 0}, "on_each_pair's_order": {"agree": 6, "disagree": 0}, "mean_difference": -9.27, "mean_absolute_difference_as_percent_of_the_mean_size": 10.2, "mean_absolute_difference_in_changes_between_members_as_percent_of_their_mean_size": 1.6}}}]}